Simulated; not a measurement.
{"formula": "Hf3NbAl2", "space_group": "P-3m1", "property": "Bader charges", "method": {"name": "r²SCAN, with Bader's analysis of the density", "program": "our DFT code", "known_error": "In our tests on over 100 crystals, our DFT code's and VASP's mean charges of an element differed by 0.01 e in the median, and by about 0.3 e at most, in perchlorates, where our DFT code's match a calculation with all the electrons."}, "notes": ["A Bader charge is not an oxidation state: in a salt it's usually smaller, and in an alloy it also counts how the atoms share the space.", "Our own script averages the atoms' charges, and gives any maximum of the density on a bond between two like atoms of a non-metal or metalloid to those atoms.", "Electrons between the atoms, as in an electride, count as an atom's unless the density has a maximum there.", "The values leave out spin–orbit coupling."], "caution": "The crystal's structure or ground state is in some doubt; see the notes after the results.", "structure": {"cell": {"a": 4.794, "c": 5.747}, "sites": [["Hf", "1a", 0, 0, 0], ["Hf", "2d", "1/3", "2/3", 0.2817], ["Nb", "1b", 0, 0, 0.5], ["Al", "2d", "1/3", "2/3", 0.7699]], "relaxed_in": "r²SCAN", "starting_structure": "a guess, made by putting other elements into another crystal's structure, and relaxing or resizing it with learned potentials"}, "values": {"mean_charges_e": {"Hf": 0.76, "Nb": -0.32, "Al": -0.98}, "mean_basin_volumes_Å3": {"Hf": 17.6, "Nb": 20.7, "Al": 20.4}}, "ground_state": {"method": "r²SCAN", "program": "our DFT code", "energy_above_hull_meV_per_atom": 31, "magnetic_order": "antiferromagnetic", "kind_of_order_is_decided_in_this_method": false}, "notes_on_the_results": {"notes": ["The remaining notes are on the crystal's structure and ground state.", "The magnetic order is undecided, since the lowest states are too close to rank with confidence. DFT often gives a metal weak moments that the real one lacks, so this one's may not be real."]}, "run_times": {"this_property": ["Our DFT code, r²SCAN single point with Bader charges (12 atoms, 540 k-points, spin-polarised): 41 s on 16 vCPUs (AMD EPYC)."]}}